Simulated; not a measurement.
{"reaction": "Ir(MeCp)(chd) + SiH4 → Ir(SiH3)(chd) + MeCpH", "what": "Silylation in the gas: the SiH3 of SiH4 takes the place of MeCp on Ir, and that leaves with its H.", "abbreviations": {"MeCpH": "1-methylcyclopentadiene, C6H8", "MeCp": "methylcyclopentadienyl, C6H7", "chd": "1,3-cyclohexadiene, C6H8"}, "about": "One reaction of two uncharged molecules in the gas. The first is a precursor for atomic layer or chemical vapour deposition, a fragment of one or the product of its earlier exchanges, and the other a co-reactant, etchant, by-product or radical that it may meet. Such reactions run where doses overlap, and are only analogues of those on a surface. The reaction was listed by rule, so the same pair may react faster in another way, and its molecules may never have been made. Each is taken as a monomer, though some, such as BH3 and many of Al's, dimerise. Formulas show which atoms are joined, and no multiple bonds.", "method": {"program": "PySCF 2.15.1, in Gaussian basis sets with density fitting. Elements beyond Kr have scalar-relativistic core potentials, and lighter ones no relativity.", "search": "The learned potential OrbMol-v2 searched each molecule's shapes, conformers and spins. It sought the path from random guesses with the bonds half made, and by drawing the free molecules together, and followed each saddle down on both sides. Isomers of one complex are taken to interconvert freely.", "structures": "The lowest few forms of each molecule and the lowest path's saddles were relaxed in ωB97X-D3(BJ), in def2-TZVP with def2-SVP on C and H. So were that path's intermediates, and the reactants' complex and the deepest one where the potential binds them by over 34 kJ/mol, in one whole spin. That functional also gave the harmonic vibrations (by finite differences), the dipoles, the Mayer bond orders and the Hirshfeld charges, whose free atoms are spherical, spin-restricted Hartree–Fock ones.", "energies": "Single points on those structures in def2-TZVPD, with no counterpoise correction. ωB97M-V is the main method, and each molecule has the spin that is lowest in it. Open shells are unrestricted, and so is a singlet saddle, pair's complex or molecule with a partly filled d shell, where ωB97X-D3(BJ) finds that lower. Those states were tested for stability only in that functional, from which the others start. The d⁰ molecules of Cr, Ru and Os were tested too, unless a doubt says otherwise, but are taken as open shells only where all four functionals prefer that by 8 kJ/mol or more, since exact exchange favours it. Other singlet molecules are restricted and untested. r²SCAN has no exact exchange, and usually puts barriers too low. Spin–orbit coupling is left out, but for the levels of free O, OH and halogen atoms, which are from separate first-order PBE0 runs in our DFT code.", "thermal_terms": "Ideal gases at 1 bar, of rigid rotors with unscaled harmonic vibrations, each in one conformer. The entropy of modes under about 100 cm⁻¹ is damped by Grimme's formula. All the methods share these terms.", "rates": "Transition-state theory from the free reactants over each saddle, with Eckart's tunnelling. That is in series with their meeting, as hard spheres 5 Å across, and with the products' parting, by detailed balance with such a meeting (or for a single product, with its falling apart at kT/h). They're forward rates, in the limit of high pressure, with any complex in a steady state. An error of 10 kJ/mol changes one eightfold at 300 °C. The shared entropies' error can be tenfold too, and isn't in the spread."}, "known_errors": ["Against measurements on small molecules, ωB97M-V missed three of our five marks. Its reaction enthalpies are off by 7 kJ/mol on average (8%) in 27 cases with no transition metal, which passed, and by 20 (24%) in 14 with one, which missed. Its 16 rates of abstraction are off threefold on average, which passed. Its 12 other rates are off twentyfold, and their changes between like cases by 106%, which missed. The worst are its only two of transition metals: Ti(NMe2)4 with NH3 is ten million times too slow, for no known reason, and Fe(CO)4 with H2, which changes spin, 20,000 times too fast. Its 20 activation energies are off by 7 kJ/mol (42%), which missed. In that order CCSD(T), which lacks that Ti case, is off by 6%, 16%, elevenfold, eightfold and 21%. Four more cases have no calculated rate. Nearly all the rates are of silanes and germanes, and none is of Mo, W, Ru, Rh or Ir, nor of an exchange between centres, a silylation, an addition to an oxo or a transfer of O.", "In 47 random cases with a rate, most of them small, a separate search from other random starts gave one over ten times higher in 1 (2%), by 300,000 times, and over ten times lower in 2.", "DFT refines only the potential's lowest saddle for a stage, unless that fails. "], "molecules": {"Ir(MeCp)(chd)": {"spin": "singlet", "reacting_bonds": ["Ir–C 2.18 Å, order 0.49; summed over that group's 5 donor atoms, 2.12"], "charges_e": ["Ir +0.15"], "dipole_D": 1.13, "symmetry_number": 1}, "SiH4": {"spin": "singlet", "reacting_bonds": ["H–Si 1.48 Å, order 0.96"], "dipole_D": 0.0, "symmetry_number": 12}, "Ir(SiH3)(chd)": {"spin": "singlet", "reacting_bonds": ["Ir–Si 2.38 Å, order 0.99"], "charges_e": ["Ir +0.13"], "dipole_D": 4.38, "symmetry_number": 1}, "MeCpH": {"spin": "singlet", "reacting_bonds": ["H–C 1.11 Å, order 0.92"], "dipole_D": 0.74, "symmetry_number": 1}}, "reaction_enthalpy_at_298_K_kJ_mol": {"ωB97M-V": 213.1, "PW6B95-D3(BJ)": 206.0, "PBE0-D3(BJ)": 200.2, "r²SCAN-D4": 192.5, "range": "20.6 kJ/mol, 10% of their mean size", "signs": "agree"}, "of_which_zero_point_kJ_mol": 3.2, "reaction_entropy_at_298_K_J_mol_K": 57.5, "ωB97M-V_reaction_free_energy_at_1_bar_kJ_mol": {"100 °C": 191.6, "200 °C": 185.8, "300 °C": 180.0, "400 °C": 174.2}, "paths": [{"whole_spin": "singlet", "tries": 104, "path": "The lowest found. A lower one may exist.", "stages": [{"saddle_between": "the reactants' complex and the products' complex, by descents on the potential, whose saddle is like this one", "imaginary_mode_cm-1": "739i", "enthalpy_over_the_free_reactants_at_298_K_kJ_mol": {"ωB97M-V": 102.7, "PW6B95-D3(BJ)": 107.4, "PBE0-D3(BJ)": 87.2, "r²SCAN-D4": 84.4, "range": "23.0 kJ/mol, 24% of their mean size", "signs": "agree"}, "of_which_zero_point_kJ_mol": 1.9, "entropy_at_298_K_J_mol_K": -153.7, "parting": ["Ir–C 2.10 Å, order 0.48; summed over that group's 5 donor atoms, 1.52", "H–Si 2.47 Å, order 0.11"], "forming": ["Ir–Si 2.37 Å, order 0.85", "H–C 1.64 Å, order 0.35"], "other_bonds_between_the_two": ["Ir–H 1.66 Å, order 0.54"], "charge_on_the_first_reactants_atoms_e": 0.14, "structure_Å": "Ir 0.00 0.00 0.00; C -2.08 -3.38 1.79; H -1.76 -4.42 1.64; H -2.78 -3.13 0.97; H -2.63 -3.32 2.73; C -0.92 -2.44 1.79; C 0.04 -2.29 0.65; H 0.18 -3.07 -0.11; C 1.11 -1.41 1.08; H 2.16 -1.46 0.79; C 0.49 -0.62 2.11; H 1.03 0.11 2.72; C -0.66 -1.41 2.63; H -1.24 -1.14 3.51; C 0.98 0.33 -1.89; H 1.47 -0.48 -2.44; C 1.65 1.08 -0.88; H 2.69 0.88 -0.60; C 0.77 1.98 -0.17; H 1.18 2.41 0.76; C -0.15 2.91 -0.95; H 0.43 3.77 -1.32; H -0.91 3.31 -0.27; C -0.81 2.13 -2.10; H -0.49 2.53 -3.08; H -1.90 2.23 -2.06; C -0.42 0.66 -2.01; H -1.02 -0.01 -2.64; Si -2.07 0.77 0.87; H -2.86 1.57 -0.11; H -1.89 1.67 2.05; H -1.05 -1.29 -0.04; H -3.03 -0.28 1.34"}], "lowest_complexes_found": [{"what": "the products' complex", "enthalpy_over_the_free_reactants_at_298_K_kJ_mol": {"ωB97M-V": -23.6, "PW6B95-D3(BJ)": -18.3, "PBE0-D3(BJ)": -34.2, "r²SCAN-D4": -26.4, "range": "15.9 kJ/mol, 62% of their mean size", "signs": "agree"}, "entropy_at_298_K_J_mol_K": -166.9, "parting": ["Ir–C 2.15 Å, order 0.47; summed over that group's 5 donor atoms, 2.15", "H–Si 2.58 Å, order 0.00"], "forming": ["Ir–Si 2.38 Å, order 0.85", "H–C 1.10 Å, order 0.95"], "charge_on_the_first_reactants_atoms_e": 0.11}]}], "rates": {"°C": [100, 200, 300, 400], "log10_rate_constant_cm3_per_molecule_and_s": {"ωB97M-V": [-36.4, -30.0, -25.9, -23.0], "PW6B95-D3(BJ)": [-35.4, -29.2, -25.2, -22.7], "PBE0-D3(BJ)": [-34.6, -28.6, -24.7, -22.0], "r²SCAN-D4": [-33.5, -27.7, -24.0, -21.4], "range": [2.9, 2.3, 1.9, 1.6]}, "ωB97M-V_log10_chance_per_collision": [-27.0, -20.7, -16.6, -13.7], "ωB97M-V_limited_at_300_°C_by": "the products' parting, so this is only a ceiling, and the need to line up can make the real rate far lower", "ωB97M-V_tunnelling_factor_at_the_highest_saddle": [1.0, 1.0, 1.0, 1.0]}, "doubts": ["Some of these results are doubtful; see the notes after them."], "notes_on_the_results": {"doubts": ["On the potential the singlet saddle's descent towards the reactants stops in a strained form, about 79 kJ/mol over them. The way between the two wasn't sought, so the barrier may be higher."]}, "run_times": ["search over shapes, conformers and spins, with the learned potential OrbMol-v2 (28 atoms): 219 s on 16 vCPUs (AMD EPYC).", "ωB97X-D3(BJ) relaxations and vibrations, and single points in four functionals, in PySCF, 2 runs (19 to 28 atoms): 864 to 4,936 s each on 8 vCPUs (AMD EPYC, Intel Xeon).", "search over shapes, conformers and spins, with the learned potential OrbMol-v2, 3 runs (5 to 19 atoms): 13 to 58 s each on 4 vCPUs (AMD EPYC, Intel Xeon).", "ωB97X-D3(BJ) relaxations and vibrations, and single points in four functionals, in PySCF, 2 runs (5 to 14 atoms): 24 to 354 s each on 4 vCPUs (AMD EPYC).", "search for a reaction's path, with the learned potential OrbMol-v2 (33 atoms): 1,312 s on 16 vCPUs (Intel Xeon).", "ωB97X-D3(BJ) saddle search and vibrations, and single points in four functionals, in PySCF (33 atoms): 5,484 s on 16 vCPUs (Intel Xeon).", "ωB97X-D3(BJ) relaxation of a complex, its vibrations, and single points in four functionals, in PySCF (33 atoms): 4,544 s on 16 vCPUs (AMD EPYC).", "ωB97X-D3(BJ) relaxations and vibrations, and single points in four functionals, in PySCF (19 atoms): 877 s on 16 vCPUs (AMD EPYC)."]}